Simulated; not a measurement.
{"formula": "AcSeF", "space_group": "P6_3/mmc", "property": "band gap", "method": {"name": "HSE06, without phonons or spin–orbit coupling, but for the values that name the coupling", "program": "dft", "known_error": "In our tests on 150 semiconductors to which it gave 1 to 4 eV, HSE06 missed the measured gap by 0.3 eV on average, and was up to about 1 eV too narrow in ionic ones."}, "notes": ["The change that spin–orbit coupling makes to the gap is from HSE06 made self-consistent with it.", "In our tests on 16 gaps under 4 eV, HSE06 with the coupling was 0.2 eV narrower than measured on average, and it can be 1 eV narrower in an ionic crystal."], "caution": "The crystal's structure or ground state is in some doubt; see the notes after the results.", "values": {"band_gap_eV": 3.01, "gap_type": "direct", "valence_top_at": "Γ", "conduction_bottom_at": "Γ", "least_direct_gap_eV": 3.01, "band_gap_with_spin_orbit_eV": 2.81, "least_direct_gap_with_spin_orbit_eV": 2.81}, "structure": {"cell": {"a": 4.372, "c": 8.435}, "sites": [["Ac", "2c", "1/3", "2/3", 0.25], ["Se", "2a", 0, 0, 0], ["F", "2d", "1/3", "2/3", 0.75]], "relaxed_in": "r²SCAN", "starting_structure": "a guess, made by putting other elements into another crystal's structure, and relaxing or resizing it with learned potentials"}, "ground_state": {"method": "r²SCAN", "program": "dft", "energy_above_hull_meV_per_atom": 0, "band_gap_eV": 2.6, "band_gap_with_spin_orbit_eV": 2.43, "magnetic_order": "none"}, "notes_on_the_results": {"notes": ["The remaining notes are on the crystal's structure and ground state.", "Learned potentials relaxed some other structures of this formula and put them higher, and DFT didn't calculate them, so one may still be lower."]}, "run_times": {"this_property": ["HSE06 single point with band energies (6 atoms, 81 k-points, bands at 2 k-points): 14 s on 16 vCPUs (AMD EPYC).", "HSE06 single point (6 atoms, 32 k-points): 4 s on 16 vCPUs (AMD EPYC).", "HSE06+SOC single point (6 atoms, 32 k-points): 2.0 min on 16 vCPUs (AMD EPYC).", "Together these used 37 vCPU-minutes."]}}